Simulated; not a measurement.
{"formula": "Cs3K2CuP2", "space_group": "R-3m", "property": "orbital make-up of the electronic states", "method": {"name": "r²SCAN+rVV10, with Löwdin's projections of the states", "program": "our DFT code", "known_error": "In our tests on 61 crystals, our DFT code and VASP agreed within 0.05 eV on a centre and 1 point on a share nine times in ten, but another choice of orbitals often changes a share by 10 to 60% of itself, and typically moves a centre by 0.1 eV, or by 0.3 for an early metal's d and 0.7 for a metal's p."}, "notes": ["Our DFT code projects the states on free atoms' orbitals, made orthogonal by Löwdin's method, and our own script averages over energy, so counts and shares are approximate.", "A shell's centre is the mean energy of the middle 80% of its filled states, over all its element's atoms, and its marks are the means around their 10% and 90% points. Its count includes its share of the bonds, so a formally empty shell has one too.", "Energies are from the valence-band top, and states are counted down to −12 eV, or −17 for Cs 5p, K 3p and P 3p. A shell may have gaps between its marks, so its centre is a mean and needn't be a level. Weight in a distant band can pull a mark far out, and the centre too.", "The shares of the highest filled and the lowest empty state are means over any states that are degenerate with them. Those within 0.3 eV can differ, since a flatter band nearby can outweigh that state.", "The empty d shell of Cs isn't projected on, so the other atoms' shares take in part of that weight.", "These states are calculated without spin–orbit coupling, which would split Cs 5p.", "The remaining notes are on the crystal's structure and ground state.", "The gap in r²SCAN+rVV10 is typically 20 to 30% too narrow, by our tests."], "caution": "Some of these results are doubtful; see the notes after them.", "values": {"filled_shells": {"Cs 5p": {"electrons_per_atom": 5.9, "centre_eV": -10.09, "lower_mark_eV": -10.9, "upper_mark_eV": -9.2}, "K 3p": {"electrons_per_atom": 6.0, "centre_eV": -15.11, "lower_mark_eV": -15.2, "upper_mark_eV": -15.1}, "Cu 3d": {"electrons_per_atom": 9.8, "centre_eV": -2.02, "lower_mark_eV": -2.6, "upper_mark_eV": -1.1}, "P 3p": {"electrons_per_atom": 4.7, "centre_eV": -1.0, "lower_mark_eV": -2.7, "upper_mark_eV": -0.2}}, "shares_within_0.3_eV_of_the_valence_band_top_percent": {"P 3p": 66, "Cu 3d": 19, "the rest": 15}, "shares_within_0.3_eV_of_the_conduction_band_bottom_percent": {"P 3p": 3, "the rest": 97}, "shares_of_the_highest_filled_state_percent": {"P 3p": 74, "Cu 3d": 18, "the rest": 8}, "shares_of_the_lowest_empty_state_percent": {"P 3p": 1, "the rest": 99}}, "structure": {"cell": {"a": 5.884, "c": 25.954}, "sites": [["Cs", "3a", 0, 0, 0], ["Cs", "6c", 0, 0, 0.1406], ["K", "6c", 0, 0, 0.2862], ["Cu", "3b", 0, 0, 0.5], ["P", "6c", 0, 0, 0.414]], "relaxed_in": "r²SCAN+rVV10", "starting_structure": "a guess, made by putting other elements into another crystal's structure, and relaxing or resizing it with learned potentials"}, "ground_state": {"method": "r²SCAN+rVV10", "program": "our DFT code", "energy_above_hull_meV_per_atom": 0, "magnetic_order": "none"}, "notes_on_the_results": {"notes": ["The highest energy at which Cs 5p holds most of the states is −9.20 eV, and the next band begins 0.20 eV above that. The highest energy at which K 3p holds most of the states is −15.05 eV, and the next band begins 4.00 eV above that.", "The rest of the states lies in shells that aren't named, such as most elements' outer s, or in no orbital, as between the atoms. At the conduction-band bottom it is so large that the named shells are a poor description. Most metals' empty p shells aren't projected on, so their neighbours' counts and shares take in part of that weight."]}, "run_times": {"this_property": ["Our DFT code, r²SCAN+rVV10 single point with density of states (8 atoms, 5×5×5 k-mesh, 11×11×11 k-mesh for the density of states): 29 s on 16 vCPUs (Intel Xeon)."]}}